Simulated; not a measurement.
{"subject": "Diffusion of F along the Σ3 (111)[1-10] symmetric tilt boundary of W (bcc)", "series": ["Solutes and the host's own atoms diffusing along the Σ3 (111)[1-10] symmetric tilt boundary of W (bcc), in which the moving element changes", "Diffusion of F along grain boundaries of W (bcc), in which the boundary changes", "Diffusion of F along the Σ3 (111)[1-10] symmetric tilt boundary of metals, in which the host changes"], "method": "Plane-wave PAW r²SCAN, at a cutoff of 570 eV, with no spin–orbit coupling, zero-point energy, tunnelling or entropy. The periodic cell has 120 sites and one defect, 9.0 Å from its images. Its size is fixed, as are the atoms at its second boundary, 14.1 Å away. The perfect crystal's cell has 128 sites, and meshes that are about as dense. A learned potential proposed the defect's forms and the hops between them, some of several atoms at once, within about 4.5 Å of the boundary. An optimiser of ours then relaxed on r²SCAN's forces the forms that might be lowest, and the forms and saddles of the lowest routes, aiming at 0.03 eV/Å, on 6 k-points and with a Gaussian smearing of 0.25 eV. Those runs had no spin. Each relaxed hop was traced from end to end, in steps that move no atom by more than about 1 Å, so a short one may have no points but its ends and its top. No frequencies were calculated. Each energy is a single point on 30 k-points, with a search for lower electronic states, extrapolated from a smearing of 0.15 eV. There the program solves a few k-points and interpolates to the rest, and the search's trials take a coarser mesh. The other methods are such single points on r²SCAN's deciding structures, on 30 k-points, scaled to their own volume of W: PBEsol (510 eV, lengths × 0.9952) and RPBE (510 eV, lengths × 1.0091). Lengths, charges and moments are r²SCAN's. A route is a chain of hops that carries F on without end, at least partly along the named direction, and its migration barrier is its highest point over that defect's lowest form. A guest and its vacancy or extra atom travel together, within about half the cell's width, so routes on which they part are left out. Each activation energy counts from the lowest state in its own cell, so where the boundary binds the mover it can have a higher one than the crystal and still carry more. An activation energy adds the cost of forming that defect from the lowest state of F in the same cell, with the host's atoms taken from or given to the perfect crystal.", "known_errors": "In random cases without a gap, a second search, twice as hard and on another potential, changed the easiest direction's value by 0.03 eV on average (2% of the mean value), and by over 0.1 eV in 4 of 32, and the other direction's by 0.02 eV on average (1% of the mean value), and by over 0.1 eV in 3 of 32. In tests, mostly of metals' grain boundaries, a new search in a cell of about twice the area changed the easiest direction's value by 0.15 eV on average (8% of the mean value), and by over 0.1 eV in 7 of 12, and the other direction's by 0.13 eV on average (6% of the mean value), and by over 0.1 eV in 3 of 11. One ordered boundary or interface at 0 K isn't a real one, which is more disordered and has many routes.", "lab_check": "This sort missed its lab check, of activation energies in metals. Differences between guests in one metal were off by 0.41 eV, or 148% of their measured size. Differences between metals' self-diffusion were off by 0.50 eV, or 54% of their measured size. Most guests' measurements are of the triple product, which includes segregation, and were compared with the route's top over the guest in the perfect crystal. The median of three of our higher-energy boundaries stood for a polycrystal. Each was taken in its easiest direction, though a real polycrystal needs the harder ones too.", "clean_boundary": {"method": "r²SCAN", "crystal": "bcc", "sigma": 3, "disorientation_deg": 60.0, "energy_J_m2": 2.584, "excess_volume_A": 0.36, "work_of_separation_J_m2": 5.09, "roomiest_hole_radius_A": 2.16, "roomiest_hole_radius_in_the_bulk_A": 1.77, "repeat_in_coincidence_cells": 1, "found_by": "A search of 3,312 trials on interatomic potentials, ranked by the learned PET-MAD, varied the grains' slide, the boundary's number of atoms and its repeat, at the crystal's composition. r²SCAN relaxed the lowest candidates, and this is the lowest of those that ended soundly, or the simplest that ties with it. Another form lies within 3% of its energy."}, "in_the_perfect_crystal": [{"defect": "F on a site", "searched": {"PET-MAD": {"starts": 5, "forms": 2}, "r²SCAN": {"forms": 1}}, "forms": [{"form": "A", "F": {"neighbours_A": {"W": [2.19, 2.33, 2.34, 2.34, 2.35]}, "next_atom_beyond_those_A": 3.35, "Voronoi_volume_A3": 14.9, "from_the_nearest_W_site_A": 1.06, "Bader_charge_e": -0.79}, "over_the_lowest_form_eV": {"r²SCAN": 0.0}}], "lowest_form_over_the_lowest_state_of_F_here_eV": {"r²SCAN": 0.0, "PBEsol": 0.0, "RPBE": 0.0}}, {"defect": "F in place of W, with one W vacancy", "not_calculated": "The learned potential put this defect's forms, and any routes that it found, over 1 eV above another's."}, {"defect": "F as an interstitial", "searched": {"PET-MAD": {"starts": 22, "forms": 2, "paths": 70}, "r²SCAN": {"forms": 1, "paths": 5, "further_tops_looked_at": 5}}, "forms": [{"form": "A", "F": {"neighbours_A": {"W": [2.01, 2.01, 2.02, 2.02]}, "next_atom_beyond_those_A": 2.9, "Voronoi_volume_A3": 10.8, "Bader_charge_e": -0.84}, "over_the_lowest_form_eV": {"r²SCAN": 0.0}}], "lowest_form_over_the_lowest_state_of_F_here_eV": {"r²SCAN": 0.59, "PBEsol": 0.68, "RPBE": 0.81}, "main_hops": [{"hop": 1, "between_forms": ["A", "A"], "atoms_that_move_A": [["F", 1.12]], "F_at_the_top": {"neighbours_A": {"W": [1.97, 1.97, 2.04, 2.37, 2.37]}, "next_atom_beyond_those_A": 2.8, "Voronoi_volume_A3": 10.9, "Bader_charge_e": -0.85}, "top_over_its_two_ends_eV": {"r²SCAN": [0.37, 0.37]}, "top_over_the_lowest_form_eV": {"r²SCAN": 0.37}}], "lowest_route_in_any_direction": {"hops_in_a_repeat": 4, "repeat_A": 3.17, "highest_hop": 1, "migration_barrier_eV": {"r²SCAN": 0.37, "PBEsol": 0.36, "RPBE": 0.33}}}], "at_the_boundary": [{"defect": "F on a site", "searched": {"PET-MAD": {"starts": 21, "forms": 5}, "r²SCAN": {"forms": 2}}, "forms": [{"form": "A", "F": {"height_A": 0.44, "neighbours_A": {"W": [2.09, 2.12, 2.35, 2.36]}, "next_atom_beyond_those_A": 2.76, "Voronoi_volume_A3": 15.2, "from_the_nearest_W_site_A": 1.56, "Bader_charge_e": -0.82}, "over_the_lowest_form_eV": {"r²SCAN": 0.0}}], "lowest_form_over_the_lowest_state_of_F_here_eV": {"r²SCAN": 0.61, "PBEsol": 0.65, "RPBE": 0.51}}, {"defect": "F in place of W, with one W vacancy", "not_calculated": "The learned potential put this defect's forms, and any routes that it found, over 1 eV above another's."}, {"defect": "F as an interstitial", "searched": {"PET-MAD": {"starts": 33, "forms": 6, "paths": 79}, "r²SCAN": {"forms": 1, "paths": 2, "further_tops_looked_at": 8}}, "forms": [{"form": "A", "F": {"height_A": 0.0, "neighbours_A": {"W": [2.25, 2.25, 2.25, 2.25, 2.3, 2.59]}, "next_atom_beyond_those_A": 3.24, "Voronoi_volume_A3": 12.7, "Bader_charge_e": -0.82}, "over_the_lowest_form_eV": {"r²SCAN": 0.0}}], "lowest_form_over_the_lowest_state_of_F_here_eV": {"r²SCAN": 0.0, "PBEsol": 0.0, "RPBE": 0.0}, "main_hops": [{"hop": 1, "between_forms": ["A", "A"], "atoms_that_move_A": [["F", 1.54]], "F_at_the_top": {"height_A": 0.0, "neighbours_A": {"W": [2.15, 2.15, 2.21]}, "next_atom_beyond_those_A": 2.72, "Voronoi_volume_A3": 12.9, "Bader_charge_e": -0.81}, "top_over_its_two_ends_eV": {"r²SCAN": [0.39, 0.39]}, "top_over_the_lowest_form_eV": {"r²SCAN": 0.39}}, {"hop": 2, "between_forms": ["A", "A"], "atoms_that_move_A": [["F", 2.94]], "F_at_the_top": {"height_A": 0.0, "neighbours_A": {"W": [2.0, 2.08, 2.08]}, "next_atom_beyond_those_A": 3.07, "Voronoi_volume_A3": 15.1, "Bader_charge_e": -0.81}, "top_over_its_two_ends_eV": {"r²SCAN": [0.55, 0.55]}, "top_over_the_lowest_form_eV": {"r²SCAN": 0.55}}], "lowest_route_along_[1-10]": {"hops_in_a_repeat": 2, "repeat_A": {"[1-10]": 4.48, "[11-2]": 0.0}, "highest_hop": 2, "migration_barrier_eV": {"r²SCAN": 0.55, "PBEsol": 0.66, "RPBE": 0.46}}, "lowest_route_along_[11-2]": {"hops_in_a_repeat": 2, "repeat_A": {"[1-10]": 2.24, "[11-2]": 3.88}, "highest_hop": 2, "migration_barrier_eV": {"r²SCAN": 0.55, "PBEsol": 0.66, "RPBE": 0.46}}}], "result": {"in the perfect crystal": {"carried_in_r²SCAN_by": "F as an interstitial", "activation_energy_eV": {"r²SCAN": 0.96, "PBEsol": 1.04, "RPBE": 1.14}}, "along [1-10]": {"carried_in_r²SCAN_by": "F as an interstitial", "activation_energy_eV": {"r²SCAN": 0.55, "PBEsol": 0.66, "RPBE": 0.46}}, "along [11-2]": {"carried_in_r²SCAN_by": "F as an interstitial", "activation_energy_eV": {"r²SCAN": 0.55, "PBEsol": 0.66, "RPBE": 0.46}}, "segregation_energy_eV_negative_if_bound": {"r²SCAN": -3.05, "PBEsol": -2.79, "RPBE": -2.59}, "easiest_top_over_the_lowest_state_in_the_perfect_crystal_eV": {"r²SCAN": -2.51, "PBEsol": -2.13, "RPBE": -2.13}, "easiest_direction_less_the_perfect_crystal_eV": {"r²SCAN": -0.41, "PBEsol": -0.38, "RPBE": -0.68}, "agreement": "The methods agree on the sign. In r²SCAN, PBEsol and RPBE the activation energy is lower along the boundary. They span 0.30 eV, or 44% of the largest.", "with_the_segregation_energy_counted": {"about": "That difference plus the segregation energy is the change in the activation energy of the flux of F, while it's dilute and in equilibrium with the perfect crystal. A strongly bound one soon fills its sites, and then gains less.", "easiest_direction_less_the_perfect_crystal_eV": {"r²SCAN": -3.46, "PBEsol": -3.17, "RPBE": -3.27}, "agreement": "The methods agree on the sign. In r²SCAN, PBEsol and RPBE that flux has a lower activation energy along the boundary. They span 0.29 eV, or 8% of the largest."}, "log10_rates": {"about": "The common logarithm of (kT/h) exp(−E/kT), per second, with that activation energy as E. The prefactor is assumed, and entropies and correlation are left out, so it may be off by a few powers of ten.", "at_100_C": {"easiest direction": {"r²SCAN": 5.5, "PBEsol": 4.0, "RPBE": 6.7, "spread": 2.7}, "perfect crystal": {"r²SCAN": -0.1, "PBEsol": -1.2, "RPBE": -2.5, "spread": 2.4}}, "at_400_C": {"easiest direction": {"r²SCAN": 9.0, "PBEsol": 8.2, "RPBE": 9.7, "spread": 1.5}, "perfect crystal": {"r²SCAN": 6.0, "PBEsol": 5.4, "RPBE": 4.6, "spread": 1.4}}}}, "structures": {"of": "F as an interstitial, at the boundary, relaxed in r²SCAN", "cell_A": [[8.9633, 0.0, 0.0], [4.4816, 7.7624, 0.0], [0.0, 0.0, 28.1601]], "boundary_at_z_A": 14.08, "symbols": "W W W W W W W W W W W W W W W W W W W W W W W W W W W W W W W W W W W W W W W W W W W W W W W W W W W W W W W W W W W W W W W W W W W W W W W W W W W W W W W W W W W W W W W W W W W W W W W W W W W W W W W W W W W W W W W W W W W W W W W W F", "lowest_form_A": [[0.0, 0.0, 0.0], [4.48, 2.59, 1.24], [2.24, 1.29, 2.0], [2.24, 1.29, 26.16], [4.48, 2.59, 26.92], [2.24, 3.88, 0.0], [6.72, 6.47, 1.24], [4.48, 5.18, 2.0], [4.48, 5.18, 26.16], [6.72, 6.47, 26.92], [4.48, 0.0, 0.0], [8.96, 2.59, 1.24], [6.72, 1.29, 2.0], [6.72, 1.29, 26.16], [8.96, 2.59, 26.92], [6.72, 3.88, 0.0], [11.2, 6.47, 1.24], [8.96, 5.18, 2.0], [8.96, 5.18, 26.16], [11.2, 6.47, 26.92], [0.0, -0.0, 2.9], [4.48, 2.59, 3.85], [2.24, 1.29, 4.74], [0.0, -0.0, 5.65], [4.48, 2.58, 6.57], [2.24, 1.29, 7.48], [0.0, -0.0, 8.41], [4.49, 2.58, 9.3], [2.25, 1.29, 10.21], [-0.0, -0.01, 11.15], [4.55, 2.61, 12.01], [2.19, 1.25, 12.81], [-0.02, -0.01, 14.08], [2.18, 1.25, 15.35], [4.54, 2.61, 16.15], [-0.01, -0.01, 17.01], [2.25, 1.29, 17.95], [4.48, 2.58, 18.86], [0.0, -0.0, 19.76], [2.24, 1.29, 20.68], [4.48, 2.58, 21.59], [0.0, -0.0, 22.51], [2.24, 1.29, 23.42], [4.48, 2.59, 24.31], [0.0, -0.0, 25.26], [2.24, 3.88, 2.9], [6.72, 6.47, 3.86], [4.48, 5.17, 4.74], [2.24, 3.88, 5.65], [6.72, 6.47, 6.58], [4.48, 5.17, 7.48], [2.24, 3.88, 8.41], [6.72, 6.46, 9.32], [4.48, 5.17, 10.2], [2.24, 3.87, 11.16], [6.72, 6.47, 12.06], [4.49, 5.2, 12.83], [2.15, 4.01, 14.08], [4.49, 5.2, 15.33], [6.71, 6.47, 16.1], [2.24, 3.87, 17.0], [4.48, 5.17, 17.96], [6.72, 6.46, 18.84], [2.24, 3.88, 19.75], [4.48, 5.17, 20.68], [6.72, 6.47, 21.58], [2.24, 3.88, 22.51], [4.48, 5.17, 23.42], [6.72, 6.47, 24.3], [2.24, 3.88, 25.26], [4.48, -0.0, 2.9], [8.96, 2.59, 3.86], [6.72, 1.29, 4.74], [4.48, -0.0, 5.65], [8.96, 2.58, 6.58], [6.72, 1.29, 7.48], [4.48, -0.0, 8.41], [8.97, 2.58, 9.32], [6.72, 1.29, 10.2], [4.48, -0.0, 11.17], [8.96, 2.57, 12.06], [6.74, 1.28, 12.83], [4.51, -0.15, 14.08], [6.73, 1.28, 15.33], [8.96, 2.57, 16.1], [4.48, -0.0, 16.99], [6.72, 1.29, 17.96], [8.96, 2.58, 18.84], [4.48, -0.0, 19.75], [6.72, 1.29, 20.68], [8.96, 2.58, 21.58], [4.48, -0.0, 22.51], [6.72, 1.29, 23.42], [8.96, 2.59, 24.3], [4.48, -0.0, 25.26], [6.72, 3.88, 2.9], [11.2, 6.47, 3.86], [8.96, 5.17, 4.74], [6.72, 3.88, 5.65], [11.21, 6.47, 6.58], [8.97, 5.17, 7.48], [6.73, 3.88, 8.4], [11.2, 6.46, 9.32], [8.96, 5.17, 10.2], [6.73, 3.87, 11.15], [11.2, 6.46, 12.05], [8.96, 5.16, 12.83], [6.68, 3.85, 14.08], [8.95, 5.16, 15.33], [11.2, 6.46, 16.11], [6.72, 3.88, 17.01], [8.96, 5.17, 17.96], [11.2, 6.46, 18.84], [6.72, 3.88, 19.76], [8.96, 5.17, 20.68], [11.2, 6.47, 21.58], [6.72, 3.88, 22.51], [8.96, 5.17, 23.42], [11.2, 6.47, 24.3], [6.72, 3.88, 25.26], [3.71, 2.32, 14.08]], "top_of_the_easiest_route_A": [[0.0, 0.0, 0.0], [4.48, 2.59, 1.24], [2.24, 1.29, 2.0], [2.24, 1.29, 26.16], [4.48, 2.59, 26.92], [2.24, 3.88, 0.0], [6.72, 6.47, 1.24], [4.48, 5.18, 2.0], [4.48, 5.18, 26.16], [6.72, 6.47, 26.92], [4.48, 0.0, 0.0], [8.96, 2.59, 1.24], [6.72, 1.29, 2.0], [6.72, 1.29, 26.16], [8.96, 2.59, 26.92], [6.72, 3.88, 0.0], [11.2, 6.47, 1.24], [8.96, 5.18, 2.0], [8.96, 5.18, 26.16], [11.2, 6.47, 26.92], [0.0, 0.0, 2.89], [4.48, 2.59, 3.85], [2.24, 1.29, 4.73], [-0.0, -0.0, 5.64], [4.48, 2.59, 6.56], [2.24, 1.29, 7.46], [0.0, -0.0, 8.38], [4.48, 2.58, 9.3], [2.24, 1.28, 10.17], [0.01, -0.01, 11.13], [4.51, 2.57, 12.02], [2.24, 1.17, 12.76], [-0.06, -0.03, 14.08], [2.24, 1.17, 15.4], [4.51, 2.57, 16.14], [0.01, -0.01, 17.03], [2.24, 1.28, 17.99], [4.48, 2.58, 18.86], [0.0, -0.0, 19.78], [2.24, 1.29, 20.7], [4.48, 2.59, 21.6], [-0.0, -0.0, 22.52], [2.24, 1.29, 23.43], [4.48, 2.59, 24.31], [0.0, 0.0, 25.27], [2.24, 3.88, 2.89], [6.72, 6.47, 3.85], [4.48, 5.17, 4.72], [2.24, 3.88, 5.64], [6.72, 6.47, 6.56], [4.48, 5.17, 7.46], [2.24, 3.88, 8.39], [6.72, 6.46, 9.29], [4.49, 5.17, 10.17], [2.24, 3.88, 11.13], [6.72, 6.44, 12.03], [4.55, 5.18, 12.81], [2.24, 4.78, 14.08], [4.55, 5.18, 15.35], [6.72, 6.44, 16.13], [2.24, 3.88, 17.03], [4.49, 5.17, 17.99], [6.72, 6.46, 18.87], [2.24, 3.88, 19.77], [4.48, 5.17, 20.7], [6.72, 6.47, 21.6], [2.24, 3.88, 22.52], [4.48, 5.17, 23.43], [6.72, 6.47, 24.31], [2.24, 3.88, 25.27], [4.48, 0.0, 2.89], [8.96, 2.59, 3.85], [6.72, 1.29, 4.73], [4.48, -0.0, 5.64], [8.97, 2.59, 6.56], [6.72, 1.29, 7.47], [4.48, -0.0, 8.38], [8.97, 2.58, 9.3], [6.72, 1.3, 10.18], [4.47, -0.01, 11.13], [8.94, 2.57, 12.02], [6.72, 1.28, 12.82], [4.54, -0.03, 14.08], [6.72, 1.28, 15.34], [8.94, 2.57, 16.14], [4.47, -0.01, 17.03], [6.72, 1.3, 17.98], [8.97, 2.58, 18.86], [4.48, -0.0, 19.78], [6.72, 1.3, 20.69], [8.96, 2.59, 21.6], [4.48, -0.0, 22.52], [6.72, 1.29, 23.43], [8.96, 2.59, 24.31], [4.48, 0.0, 25.27], [6.72, 3.88, 2.89], [11.2, 6.47, 3.85], [8.96, 5.17, 4.73], [6.72, 3.88, 5.63], [11.2, 6.46, 6.56], [8.96, 5.17, 7.46], [6.72, 3.88, 8.38], [11.2, 6.47, 9.28], [8.96, 5.17, 10.17], [6.72, 3.85, 11.12], [11.2, 6.48, 11.96], [8.9, 5.18, 12.81], [6.72, 3.82, 14.08], [8.89, 5.18, 15.35], [11.2, 6.48, 16.2], [6.72, 3.85, 17.04], [8.96, 5.17, 17.99], [11.2, 6.47, 18.88], [6.72, 3.88, 19.78], [8.96, 5.17, 20.7], [11.2, 6.46, 21.6], [6.72, 3.88, 22.53], [8.96, 5.17, 23.44], [11.2, 6.47, 24.31], [6.72, 3.88, 25.27], [2.24, 2.78, 14.08]]}, "run_times": ["search for forms and paths on the learned potential PET-MAD, 19 runs (120 to 129 atoms): 2 to 936 s each on 8 vCPUs (AMD EPYC, Intel Xeon).", "search for forms and paths on the learned potential PET-MAD, 2 runs (119 to 121 atoms): 456 to 3,348 s each on 16 vCPUs (AMD EPYC, Intel Xeon).", "r²SCAN relaxations of forms, paths and saddles in the DFT code, 8 runs (120 to 129 atoms): 172 to 731 s each on 16 vCPUs (AMD EPYC).", "r²SCAN single point, with a search for lower electronic states, in the DFT code, 6 runs (120 to 129 atoms): 40 to 61 s each on one H200.", "PBEsol stresses of the perfect crystal, for its lattice, in the DFT code (1 atoms): 4 s on 16 vCPUs (AMD EPYC).", "PBEsol single point, with a search for lower electronic states, in the DFT code, 5 runs (120 to 129 atoms): 18 to 32 s each on one H200.", "RPBE stresses of the perfect crystal, for its lattice, in the DFT code (1 atoms): 5 s on 16 vCPUs (AMD EPYC).", "RPBE single point, with a search for lower electronic states, in the DFT code, 6 runs (120 to 129 atoms): 16 to 33 s each on one H200.", "r²SCAN relaxations of forms, paths and saddles in the DFT code, 11 runs (121 to 129 atoms): 147 to 1,926 s each on 8 vCPUs (AMD EPYC).", "r²SCAN single point, with a search for lower electronic states, in the DFT code, 2 runs (120 to 128 atoms): 372 to 844 s each on 16 vCPUs (AMD EPYC).", "PBEsol single point, with a search for lower electronic states, in the DFT code, 2 runs (120 to 128 atoms): 125 to 365 s each on 16 vCPUs (AMD EPYC).", "RPBE single point, with a search for lower electronic states, in the DFT code, 2 runs (120 to 128 atoms): 130 to 375 s each on 16 vCPUs (AMD EPYC).", "r²SCAN relaxations of forms, paths and saddles in the DFT code, in which at least one calculation stopped for want of memory: 202 s on 8 vCPUs (AMD EPYC).", "r²SCAN single point, with a search for lower electronic states, in the DFT code (129 atoms): 44 s on one H100.", "PBEsol single point, with a search for lower electronic states, in the DFT code (129 atoms): 17 s on one H100."]}